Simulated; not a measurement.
{"property": "nucleation of a metal on a surface: a small cluster, flat against heaped", "metal": "Pd", "atoms": 6, "substrate": "bare tetragonal W₂N(001), of the β-Mo₂N type", "series": ["Pd clusters on bare tetragonal W₂N(001), of the β-Mo₂N type, by the number of atoms", "Clusters of 6 atoms on bare tetragonal W₂N(001), of the β-Mo₂N type, by the metal", "Clusters of 6 Pd atoms, by the substrate"], "slab": "The slab was cut from the bulk crystal, with 4 atomic layers. The lowest 2 are held at the bulk's places. Its cell has 96 atoms. This ordered crystal is a model of the cubic phase, whose N atoms are disordered. So a structure in which the slab's atoms have moved far can count some of that gain as binding.", "method": "Plane-wave PAW DFT, with a dipole correction, a 3×3 k-mesh and 0.15 eV of Gaussian smearing, from which the energies are extrapolated to none. PBEsol (cutoff 510 eV) chose the structures. r²SCAN+rVV10 (510 eV) and RPBE (510 eV) relaxed those again wherever they give a value, with no wider search. All are on r²SCAN+rVV10's lattice. In the DFT code each final energy had a search for lower electronic states with collinear spins, which doesn't try every magnetic order. There is no spin–orbit, zero-point or thermal term, and no vibrations were calculated. The free atom is in each method's lowest state, which needn't be the real atom's.", "search": "The learned potentials PET-MAD-S v1.6.0 and PET-OMat-S v1.0.0 (with D3) and a third one relaxed 490 random, grown and altered starts, and any that split or came within 4.3 Å of its periodic image was dropped. PBEsol at 450 eV on a 2×2 k-mesh shifted off Γ began to relax 22 of their low structures, and went on with 8, of which 4 had the full settings. A potential also chose some of the relaxations' steps, but every structure here ends on DFT's own forces (at most 0.06 eV/Å, or 0.08 in the other relaxed methods).", "definitions": "A cluster is heaped if an atom sits on top of others, or stands over 1.2 Å above one and clearly further from the slab, so an upright one counts. Any other is called flat, and can be tilted, puckered or even three-dimensional. Either may be a saddle. One under which a bond of the slab has parted counts apart, as reacted. Reactions, alloying and defects weren't searched for. But for their difference, the energies are of the lower of flat and heaped, and a positive binding is a gain.", "known_errors": "This method missed our own marks against measurements. In r²SCAN+rVV10, dimers' binding on metals had a median error of 47% (0.09 eV; always guessing the measured median gives 34%), too strong in 6 of 14, with the right sign in 10 of 11 changes over 0.1 eV. Lone atoms' binding, nearly all on metals, had a median error of 26% (0.53 eV; always guessing the measured median gives 15%), too strong in 21 of 26, with the right sign in 48 of 62 changes over 0.1 eV. Whether the flat cluster of six is the lower gave the observed wetting in 50 of 59 pairs, and wrongly said 'wets' in 9 and 'does not wet' in 0, while guessing that metals alone are wetted gets 50. No nitride, silica or passivated face was among these. A search of twice the effort from another seed, on 25 random pairs of this sort, ended over 0.1 eV lower for 8 of 129 structures and as much higher for 1 (by at most 1.2 eV, or 11% of that one's binding against free atoms). It found 6 forms that the first hadn't, and missed 3. With a denser mesh (and a metal one layer thicker) or a wider sheet, the binding per atom of 12 clusters of four against free atoms moved by at most 0.09 eV (2%). Heaped less flat moved by at most 0.11 eV (10% of its mean size), but for one case whose new search missed the lowest heap, by 2.0 eV.", "doubts": ["Bulk Pd is magnetic in r²SCAN+rVV10 and RPBE, which the real metal isn't.", "Some of these results are doubtful; see the notes after them."], "note": "Its flat form's atoms differ in height by 0.8 Å, so that form isn't a level layer.", "energies_eV": {"heaped less flat, for the whole cluster (positive if flat is lower)": {"PBEsol": 1.3, "r²SCAN+rVV10": 1.35, "RPBE": 1.19}, "binding per atom, against lone adatoms": {"PBEsol": -0.17, "r²SCAN+rVV10": -0.14, "RPBE": -0.25}, "binding of the last atom, against a lone adatom": {"PBEsol": -0.91, "r²SCAN+rVV10": -0.89, "RPBE": -1.04}, "energy per atom over the bulk metal": {"PBEsol": -0.23, "r²SCAN+rVV10": -0.23, "RPBE": -0.36}, "binding per atom, against free atoms": {"PBEsol": 4.67, "r²SCAN+rVV10": 4.67, "RPBE": 3.45}, "binding against two clusters, of 4 and 2 atoms": {"PBEsol": 0.86}, "binding against two clusters, of 3 and 3 atoms": {"PBEsol": 0.63, "r²SCAN+rVV10": 0.7, "RPBE": 0.44}}, "agreement_on_the_sign": {"heaped less flat, for the whole cluster (positive if flat is lower)": "all 3 methods agree", "binding per atom, against lone adatoms": "all 3 methods agree"}, "structures_in_PBEsol": {"surface_cell_ang": [[12.1, 0.0], [0.0, 12.1]], "flat": {"shape": "three-dimensional", "raised_atoms": 0, "distances_between_neighbours_ang": [2.58, 2.58, 2.74, 2.88, 2.89, 2.94, 2.95], "each_atom's_nearest_in_the_slab_ang": ["W 2.63, W 2.66, W 2.80, W 2.97", "N 2.17", "W 2.63, W 2.66, W 2.79, W 2.96", "W 2.64, W 2.68, W 2.73, W 2.81", "W 2.64, W 2.68, W 2.73, W 2.81", "W 2.60, N 2.74"], "heights_over_the_clean_slab's_highest_atom_but_H_ang": [1.51, 1.78, 1.51, 1.45, 1.45, 2.26], "largest_move_of_a_slab_atom_but_H_ang": 0.38, "bader_charge_e": -2.23, "atoms'_Hirshfeld_moments_muB": [0.0, 0.0, 0.0, 0.0, 0.0, 0.0], "moment_of_the_cell_muB": 0.0, "work_function_eV": 4.41, "binding_within_the_cluster_lifted_off_and_frozen_eV": 8.61, "binding_of_that_frozen_cluster_to_the_slab_eV": 19.43, "distance_to_its_periodic_image_ang": 6.3, "atoms_from_its_middle_ang": ["Pd 0.46 -3.12 -0.15", "Pd 0.21 -0.20 0.12", "Pd 3.12 -0.46 -0.15", "Pd -2.64 -0.56 -0.21", "Pd 0.56 2.64 -0.21", "Pd -1.71 1.70 0.60"], "nearest_slab_atoms_ang": ["N 0.40 -0.41 -2.03", "W -1.14 1.14 -1.87", "W 2.05 1.22 -1.86", "W -1.22 -2.05 -1.86", "W 1.89 -1.89 -2.02", "W 1.87 4.15 -1.99", "W -4.15 -1.87 -1.99", "W -1.07 4.04 -1.89", "W -4.05 1.06 -1.89", "N -2.72 2.71 -1.74", "W 4.82 -1.83 -1.90", "W 1.83 -4.82 -1.90", "W 4.89 1.06 -1.98", "W -1.07 -4.89 -1.98", "N -2.72 -3.50 -1.65", "N 3.49 2.71 -1.65", "N 3.46 -3.46 -1.68", "N 0.38 5.67 -1.71", "N -5.67 -0.39 -1.71"]}, "heaped": {"shape": "three-dimensional", "raised_atoms": 1, "distances_between_neighbours_ang": [2.53, 2.54, 2.72, 2.72, 2.86, 2.88, 2.88, 2.89, 2.95], "each_atom's_nearest_in_the_slab_ang": ["N 2.17", "N 2.13", "W 3.37", "W 2.61, W 2.73, W 2.80, W 2.81", "W 2.61, W 2.75, W 2.78, W 2.84", "W 2.63, W 2.71, W 2.75, W 2.87"], "heights_over_the_clean_slab's_highest_atom_but_H_ang": [1.76, 1.74, 3.29, 1.51, 1.51, 1.47], "largest_move_of_a_slab_atom_but_H_ang": 0.42, "bader_charge_e": -1.85, "atoms'_Hirshfeld_moments_muB": [0.0, 0.0, 0.0, 0.0, 0.0, 0.0], "moment_of_the_cell_muB": 0.0, "work_function_eV": 4.39, "binding_within_the_cluster_lifted_off_and_frozen_eV": 10.3, "binding_of_that_frozen_cluster_to_the_slab_eV": 16.44, "distance_to_its_periodic_image_ang": 6.3, "atoms_from_its_middle_ang": ["Pd 0.75 1.16 -0.12", "Pd -2.16 -1.64 -0.14", "Pd -0.73 -0.23 1.41", "Pd 0.72 -1.71 -0.37", "Pd -2.19 1.22 -0.37", "Pd 3.60 1.20 -0.41"], "nearest_slab_atoms_ang": ["N -2.30 -1.80 -2.26", "N 0.78 1.28 -2.29", "W -0.74 -0.25 -1.96", "W 2.37 2.82 -2.08", "W 2.23 -0.26 -2.23", "W 2.18 -3.21 -2.10", "W -3.72 2.72 -2.10", "W 5.24 -0.20 -2.12", "W -0.76 2.71 -2.24", "W -0.75 -3.22 -2.23", "W -3.74 -0.25 -2.23", "W 5.27 2.72 -2.19", "W -3.85 -3.33 -2.11", "N 3.81 -1.81 -1.91"]}}, "lone_adatom": {"binding_against_the_free_atom_eV": {"PBEsol": 4.84, "r²SCAN+rVV10": 4.81, "RPBE": 3.7}, "in_PBEsol": {"each_atom's_nearest_in_the_slab_ang": ["W 2.70, W 2.70, W 2.77, W 2.78"], "heights_over_the_clean_slab's_highest_atom_but_H_ang": [1.48], "largest_move_of_a_slab_atom_but_H_ang": 0.06, "bader_charge_e": -0.54, "atoms'_Hirshfeld_moments_muB": [0.0], "moment_of_the_cell_muB": 0.0, "work_function_eV": 4.06}}, "free_atom's_unpaired_electrons": {"PBEsol": 0.0, "r²SCAN+rVV10": 0.0, "RPBE": 0.0}, "bulk_metal_cohesive_energy_eV": {"PBEsol": 4.44, "r²SCAN+rVV10": 4.44, "RPBE": 3.09}, "clean_slab_in_PBEsol": {"work_function_eV": 4.0}, "other_runs": "Those of the lone adatom, the clean slab and the other references are in this pair's record of two atoms, and each smaller cluster's in its own.", "notes_on_the_results": {"doubts": ["With 2 and 3 Pd a reacted structure lies lower in PBEsol, so the intact ones that the energies use are only metastable.", "The clean slab is magnetic in r²SCAN+rVV10, which may be an artefact, and the energies there include whatever of that magnetism the metal quenches."]}, "run_times": ["relaxations with a learned potential, and not DFT, 5 runs (102 atoms): 1 to 14 s each on one shared H100.", "search for a cluster's structures on the learned potential PET-MAD-S v1.6.0 (102 atoms): 1,018 s on 8 vCPUs (AMD EPYC).", "search for a cluster's structures on the learned potential PET-OMat-S v1.0.0 (102 atoms): 477 s on 8 vCPUs (AMD EPYC).", "PBEsol points of a first look at a cluster, in the DFT code, 9 runs (102 atoms): 102 to 474 s each on 8 vCPUs (AMD EPYC, AMD EPYC 9755, Intel Xeon).", "PBEsol points of a first look at a cluster (first steps chosen on PET-MAD-S v1.6.0, corrected to them), in the DFT code, 7 runs (102 atoms): 121 to 441 s each on 8 vCPUs (AMD EPYC, AMD EPYC 9755, Intel Xeon).", "PBEsol points of a first look at a cluster (first steps chosen on PET-OMat-S v1.0.0, corrected to them), in the DFT code, 6 runs (102 atoms): 111 to 242 s each on 8 vCPUs (AMD EPYC, AMD EPYC 9755, Intel Xeon).", "PBEsol points that relax a cluster (first steps chosen on PET-OMat-S v1.0.0, corrected to them), in the DFT code, 3 runs (102 atoms): 174 to 376 s each on 8 vCPUs (AMD EPYC 9755, Intel Xeon).", "PBEsol points that relax a cluster (first steps chosen on PET-MAD-S v1.6.0, corrected to them), in the DFT code, 2 runs (102 atoms): 289 to 568 s each on 8 vCPUs (AMD EPYC 9755, Intel Xeon).", "PBEsol points that relax a cluster, with the search for lower states (first steps chosen on PET-OMat-S v1.0.0, corrected to them), in the DFT code, 2 runs (102 atoms): 392 to 512 s each on 32 vCPUs (AMD EPYC, Intel Xeon).", "PBEsol points that relax a cluster, with the search for lower states, in the DFT code, 2 runs (102 atoms): 757 to 879 s each on 32 vCPUs (AMD EPYC 9755).", "r²SCAN+rVV10 points that relax a cluster, with the search for lower states (first steps chosen on PET-OMat-S v1.0.0, corrected to them), in the DFT code, 2 runs (102 atoms): 1,685 to 3,152 s each on 32 vCPUs (AMD EPYC 9755, Intel Xeon).", "RPBE points that relax a cluster, with the search for lower states (first steps chosen on PET-OMat-S v1.0.0, corrected to them), in the DFT code, 2 runs (102 atoms): 586 to 929 s each on 32 vCPUs (AMD EPYC, Intel Xeon).", "PBEsol single points of a cluster lifted off its slab, with the search for lower states, in the DFT code, 2 runs (6 atoms): 62 to 126 s each on 8 vCPUs (AMD EPYC 9755, Intel Xeon)."]}